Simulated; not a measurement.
{"material": "Ibam Na₃AgO₂(110) on I4₁/amd Mg₂NF(001)", "family": "junctions of semiconductors and insulators", "design": {"substrate": "Mg2NF", "film": "Na3AgO2", "fit": 1}, "method": "One abrupt interface between two stoichiometric slabs in vacuum, at 0 K, with the film strained to the substrate. Indices are on the axes of each space group's standard setting. Each crystal was relaxed beforehand in r²SCAN+rVV10 in VASP. The learned potential PET-MAD ranked its faces and endings, and with D3 chose the arrangement, and but for magnetic metals and some other magnets set the film's thinning and inner displacements and each slab's far face, which DFT holds as they are. r²SCAN+rVV10 in our DFT code (PAW, 480 eV, dipole correction) relaxed up to 6 Å on each side of the interface, and the same atoms of each slab alone, for up to three pairs of endings. The values are those of the pair with the highest work of separation less the cost of its two cuts, which is the potential's less what the bare slabs gain in DFT. Band edges are those of the unstrained bulk crystals in HSE06, plus any spin–orbit shift from r²SCAN in VASP, lined up by the atoms' potentials in each slab's middle, and followed to the interface along any field there.", "check_against_measurements": {"summary": "The valence offsets were compared with published measurements on 103 pairs, whatever face was measured, and the conduction offsets on 40, many of them derived from measured gaps. They were 0.91 and 0.93 eV off (root mean square). Half of the valence offsets were within 0.38 eV, but 19 missed by over 1 eV, and the worst by 3.9 eV. Sorted afterwards, those with a face that is said to be made neutral by a partly filled plane, or with a warning of a field, did no better than predicting no change, and those with a gap of over 6 eV were about 1.2 eV off. The work and the dipole are unchecked. About a fifth of the library was added after this comparison: most of its magnets, ordered alloys and semimetals, every crystal of over 24 atoms, and those with Pr, Nd or a noble gas.", "properties": {"valence offset": {"bar": "missed, with a mean error in a change of 0.92 eV, against a bar of 0.35 and 1.76 for predicting no change", "least_change_taken_as_resolved": "0.95 eV"}, "conduction offset": {"bar": "missed, with a mean error in a change of 0.70 eV, against a bar of 0.35 and 1.42 for predicting no change", "least_change_taken_as_resolved": "0.95 eV"}}}, "known_limit": "Our DFT code often warns that a k-mesh, which is shifted off Γ, lacks the crystal's symmetry. For 107 bulk crystals with that warning, the HSE06 gaps were within 0.1 eV of VASP's. Its effect on the slabs is untested.", "warnings": ["Nothing tests how far the two crystals would react in time, or whether this interface could be grown. Other faces, endings or oxygen contents can give very different values."], "caution": "Some of these results are doubtful; see the notes after them.", "substrate": {"formula": "Mg2NF", "space_group": "I4_1/amd", "lattice_lengths_A": [4.156, 4.156, 9.986], "face": "(001)", "cells_in_the_ending": 1, "outer_planes_before_relaxing": "Mg, NF at 0.4 Å, Mg at 0.7 Å, Mg at 2.5 Å", "on_the_relaxed_bare_face": "each element's outermost atom lies at a depth of 0.0 Å for Mg, 0.1 Å for F and 0.3 Å for N", "hse06_gap_eV": 3.67, "r2scan_rvv10_gap_without_spin_orbit_coupling_eV": 2.93, "spin_orbit_coupling_included": false, "bare_ionisation_energy_eV": 4.92, "bare_electron_affinity_eV": 1.25}, "film": {"formula": "Na3AgO2", "space_group": "Ibam", "lattice_lengths_A": [5.398, 10.775, 5.832], "face": "(110)", "cells_in_the_ending": 1, "outer_planes_before_relaxing": "Na, O at 0.4 Å, Na₂ at 1.3 Å, O at 1.7 Å (the cut goes through a plane of Na₂, and leaves it partly filled, with Na)", "on_the_relaxed_bare_face": "each element's outermost atom lies at a depth of 0.0 Å for Na, 0.5 Å for O and 2.3 Å for Ag", "note": "The lattice lengths are the unstrained crystal's, and the bare levels the strained film's.", "hse06_gap_eV": 2.29, "r2scan_rvv10_gap_without_spin_orbit_coupling_eV": 1.51, "spin_orbit_coupling_included": true, "bare_ionisation_energy_eV": 3.1, "bare_electron_affinity_eV": 0.81}, "fit": "2 cells of Na₃AgO₂(110) on 4 of Mg₂NF(001), with [001] along [110], in 69.1 Å² and 248 atoms; the film is strained by +0.8% and −2.5% in the plane and +0.8% along its normal", "values": {"valence_offset_eV": 0.83, "conduction_offset_eV": -0.54, "work_of_separation_J_per_m2": 0.95, "shortest_distance_across_A": 1.92, "interface_dipole_eV": -0.99, "alignment": "straddling (type I), with the lower conduction edge in Na₃AgO₂ and the higher valence edge in Na₃AgO₂"}, "standard_errors": {}, "definitions": {"valence_offset_eV": "The film's valence edge less the substrate's.", "conduction_offset_eV": "The film's conduction edge less the substrate's.", "work_of_separation_J_per_m2": "The energy to part the interface into two relaxed slabs, with the film still strained.", "shortest_distance_across_A": "The shortest distance between an atom of the substrate and one of the film.", "interface_dipole_eV": "How far joining raises the film's levels against the substrate's, from where a common vacuum level puts them."}, "search": ["the learned potential PET-MAD, with D3's dispersion, relaxed 32 placings, and has a work of separation of 1.03 J/m² for this one", "Mg₂NF ends, before relaxing and in one cell of its face, in Mg, NF at 0.4 Å, Mg at 0.7 Å, Mg at 2.5 Å", "Na₃AgO₂ ends, before relaxing and in one cell of its face, in Na, O at 0.4 Å, Na₂ at 1.3 Å, O at 1.7 Å (the cut goes through a plane of Na₂, and leaves it partly filled, with Na)"], "other_endings": [], "bonding": "shortest distance across 1.92 Å (O–Mg, the film's atom first); contacts within 1.17 times their covalent radii and 0.7 Å of both atoms' shortest: O–Mg 2.9 per nm² at 1.92–1.95 Å, Na–F 2.9 per nm² at 2.32–2.61 Å, Na–N 1.4 per nm² at 2.34 Å, Na–Mg 5.8 per nm² at 2.86–3.39 Å", "structure": {"cell_A": [[4.156, 4.156, 0.0], [-8.312, 8.312, 0.0], [0.0, 0.0, 57.6]], "symbols": "Mg N F Mg Mg N F Mg Mg N F Mg Mg N F Mg Mg N F Mg Mg N F Mg Mg N F Mg Mg N F Mg Mg N F Mg Mg N F Mg Mg N F Mg Mg N F Mg Mg N F Mg Mg N F Mg Mg N F Mg Mg N F Mg Mg N F Mg Mg N F Mg Mg N F Mg Mg N F Mg Mg N F Mg Mg N F Mg Mg N F Mg Mg N F Mg Mg N F Mg Mg N F Mg Mg N F Mg Mg N F Mg Mg N F Mg Mg N F Mg Mg N F Mg Mg N F Mg Na O Na Na O Ag Ag O Na Na O Na Na O Na Na O Ag Ag O Na Na O Na Na O Na Na O Ag Ag O Na Na O Na Na O Na Na O Ag Ag O Na Na O Na Na O Na Na O Ag Ag O Na Na O Na Na O Na Na O Ag Ag O Na Na O Na Na O Na Na O Ag Ag O Na Na O Na Na O Na Na O Ag Ag O Na Na O Na Na O Na Na O Ag Ag O Na Na O Na Na O Na Na O Ag Ag O Na Na O Na", "substrate_atoms": 128, "positions_from_the_learned_potential_A": [[-2.08, 6.23, 6.84], [-2.08, 8.31, 7.17], [-0.0, 6.23, 6.91], [-0.0, 8.31, 7.43], [-2.08, 8.31, 9.27], [-0.0, 8.31, 9.65], [-2.08, 6.23, 9.7], [-4.16, 6.23, 10.04], [-0.0, 8.31, 11.78], [-0.0, 6.23, 12.15], [-2.08, 8.31, 12.15], [-2.08, 6.23, 12.52], [-0.0, 6.23, 14.27], [-2.08, 6.23, 14.64], [-0.0, 8.31, 14.64], [-2.08, 4.16, 15.01], [-2.08, 6.23, 16.77], [-2.08, 8.31, 17.14], [-0.0, 6.23, 17.14], [-4.16, 4.16, 17.51], [-2.08, 8.31, 19.27], [-0.0, 8.31, 19.64], [-2.08, 6.23, 19.64], [-4.16, 6.23, 20.01], [-4.15, 4.16, 21.74], [-0.03, 6.24, 22.14], [-2.08, 8.31, 22.42], [-2.17, 6.22, 22.59], [0.02, 6.18, 24.28], [-2.03, 6.24, 24.71], [-4.14, 4.17, 25.24], [-2.06, 4.19, 24.75], [-2.08, 10.39, 6.84], [-6.24, 8.31, 7.17], [-4.16, 6.23, 6.91], [-4.16, 8.31, 7.43], [-6.24, 8.31, 9.27], [-4.16, 8.31, 9.65], [-2.08, 10.39, 9.7], [-4.16, 10.39, 10.04], [-4.16, 8.31, 11.78], [-4.16, 6.23, 12.15], [-6.23, 8.31, 12.15], [-6.23, 6.23, 12.52], [-4.16, 6.23, 14.27], [-2.08, 10.39, 14.64], [-4.16, 8.31, 14.64], [-2.08, 8.31, 15.01], [-2.08, 10.39, 16.77], [-6.23, 8.31, 17.14], [-4.16, 6.23, 17.14], [-4.16, 8.31, 17.51], [-6.23, 8.31, 19.27], [-4.16, 8.31, 19.64], [-2.08, 10.39, 19.64], [-4.16, 10.39, 20.01], [-4.15, 8.3, 21.79], [-4.16, 6.22, 22.06], [-6.21, 8.33, 22.38], [-6.15, 6.23, 22.57], [-4.18, 6.29, 25.15], [-2.11, 10.37, 24.66], [-4.15, 8.32, 24.59], [-2.01, 8.31, 24.64], [2.07, 2.08, 6.84], [2.07, 4.16, 7.17], [-4.16, 10.39, 6.91], [4.15, 4.15, 7.43], [2.08, 4.16, 9.27], [4.15, 4.16, 9.65], [-6.24, 10.39, 9.7], [-0.0, 2.08, 10.04], [4.16, 4.16, 11.78], [-4.16, 10.39, 12.15], [2.08, 4.16, 12.15], [2.08, 2.08, 12.52], [-4.16, 10.39, 14.27], [2.08, 2.08, 14.64], [4.16, 4.16, 14.64], [-6.23, 8.31, 15.01], [2.08, 2.08, 16.77], [2.08, 4.16, 17.14], [-4.16, 10.39, 17.14], [0.0, 0.0, 17.51], [2.08, 4.16, 19.27], [4.16, 4.16, 19.64], [2.08, 2.08, 19.64], [0.0, 2.08, 20.01], [-8.3, 8.32, 21.75], [-4.15, 10.4, 22.14], [2.08, 4.16, 22.06], [2.07, 2.14, 22.53], [-4.17, 10.44, 24.26], [-6.23, 10.35, 24.7], [-0.0, 0.01, 24.78], [-6.26, 8.28, 24.65], [2.07, 6.23, 6.84], [-2.08, 4.16, 7.17], [-0.0, 2.08, 6.91], [-0.0, 4.15, 7.43], [-2.08, 4.16, 9.27], [-0.0, 4.16, 9.65], [2.08, 6.23, 9.7], [-0.0, 6.23, 10.04], [-0.0, 4.16, 11.78], [-0.0, 2.08, 12.15], [-2.08, 4.16, 12.15], [-2.08, 2.08, 12.52], [-0.0, 2.08, 14.27], [2.08, 6.23, 14.64], [-0.0, 4.16, 14.64], [2.08, 4.16, 15.01], [2.08, 6.23, 16.77], [-2.08, 4.16, 17.14], [-0.0, 2.08, 17.14], [0.0, 4.16, 17.51], [-2.08, 4.16, 19.27], [-0.0, 4.16, 19.64], [2.08, 6.23, 19.64], [0.0, 6.23, 20.01], [-0.01, 4.16, 21.76], [0.0, 2.08, 22.15], [-2.08, 4.15, 22.29], [2.07, 6.2, 22.52], [-0.01, 2.08, 24.33], [-2.09, 2.12, 24.61], [0.01, 4.14, 24.66], [2.04, 4.13, 25.27], [-2.95, 10.91, 50.76], [-0.9, 6.77, 50.26], [-0.77, 8.88, 49.6], [-2.99, 7.18, 49.64], [-2.91, 9.35, 49.06], [-2.32, 4.39, 48.41], [-0.25, 6.41, 48.36], [-3.71, 5.8, 47.82], [-5.88, 5.93, 47.22], [-3.79, 8.03, 47.23], [0.27, 6.03, 46.37], [-2.08, 6.27, 45.98], [-4.15, 4.19, 45.98], [-2.3, 8.58, 45.53], [-6.56, 6.63, 44.71], [-4.5, 8.69, 44.72], [-2.56, 4.69, 44.23], [-3.93, 6.06, 43.55], [-1.86, 8.15, 43.54], [-5.3, 7.44, 42.86], [-1.3, 5.5, 42.38], [-3.37, 3.44, 42.37], [-1.42, 7.7, 41.55], [-3.73, 7.94, 41.11], [-5.8, 5.86, 41.11], [-1.88, 4.02, 40.68], [-2.0, 6.22, 39.85], [-4.09, 4.13, 39.85], [-4.23, 6.36, 39.37], [-5.6, 7.73, 38.68], [-3.53, 9.81, 38.68], [-0.73, 7.03, 37.99], [-2.97, 7.17, 37.51], [-5.04, 5.11, 37.51], [-3.08, 9.37, 36.69], [-3.32, 3.37, 36.25], [-1.24, 5.45, 36.25], [-3.55, 5.69, 35.82], [-3.66, 7.88, 34.99], [-5.75, 5.79, 34.99], [0.33, 5.95, 34.51], [-1.03, 7.32, 33.82], [-3.12, 5.25, 33.82], [-2.4, 8.7, 33.13], [-2.56, 2.61, 32.65], [-0.47, 4.7, 32.65], [-2.67, 4.81, 31.82], [-4.95, 5.05, 31.41], [-2.88, 7.11, 31.37], [-5.22, 7.35, 30.98], [-3.21, 3.28, 30.12], [-1.24, 5.37, 30.04], [-1.21, 7.58, 29.49], [-2.6, 9.01, 29.06], [-4.73, 7.02, 28.99], [-2.04, 4.07, 28.29], [-4.19, 4.56, 27.77], [-1.9, 6.2, 27.45], [-4.06, 6.74, 27.05], [-2.31, 2.32, 26.91], [-0.87, 4.67, 50.76], [-7.14, 8.85, 50.26], [1.31, 2.65, 49.6], [-0.92, 0.95, 49.64], [-0.83, 3.11, 49.06], [-4.4, 10.62, 48.41], [-6.48, 8.49, 48.36], [2.52, 3.72, 47.82], [0.36, 3.85, 47.22], [-1.71, 1.8, 47.23], [-5.97, 8.11, 46.37], [0.0, 0.03, 45.98], [2.08, 2.11, 45.98], [-0.22, 2.34, 45.53], [-0.33, 4.55, 44.71], [-2.42, 2.46, 44.72], [-4.64, 10.92, 44.23], [2.3, 3.99, 43.55], [0.22, 1.91, 43.54], [0.93, 5.36, 42.86], [-7.54, 7.58, 42.38], [-5.45, 9.67, 42.37], [0.66, 1.47, 41.55], [-1.65, 1.7, 41.11], [0.43, 3.79, 41.11], [-3.96, 10.25, 40.68], [-8.23, 8.3, 39.85], [-6.16, 10.36, 39.85], [2.0, 4.28, 39.37], [0.63, 5.65, 38.68], [-1.45, 3.58, 38.68], [-6.97, 9.11, 37.99], [-0.89, 0.94, 37.51], [1.2, 3.03, 37.51], [-1.01, 3.14, 36.69], [-5.4, 9.61, 36.25], [-7.47, 7.53, 36.25], [2.68, 3.61, 35.82], [-1.59, 1.65, 34.99], [0.48, 3.72, 34.99], [-5.9, 8.02, 34.51], [1.04, 1.09, 33.82], [3.12, 3.17, 33.82], [-0.32, 2.46, 33.13], [-4.64, 8.84, 32.65], [-6.7, 6.78, 32.65], [-4.75, 11.05, 31.85], [1.25, 2.95, 31.42], [-0.82, 0.9, 31.41], [1.0, 5.25, 31.01], [-5.35, 9.55, 30.17], [-7.41, 7.47, 30.17], [0.79, 1.37, 29.55], [-0.56, 2.77, 28.93], [1.52, 4.76, 29.09], [-4.09, 10.33, 28.5], [2.07, 2.22, 27.7], [-8.2, 8.25, 27.74], [2.12, 4.33, 27.18], [-4.0, 8.98, 26.78]], "relaxed_positions_A": [[-2.08, 6.23, 6.84], [-2.08, 8.31, 7.17], [-0.0, 6.23, 6.91], [-0.0, 8.31, 7.43], [-2.08, 8.31, 9.27], [-0.0, 8.31, 9.65], [-2.08, 6.23, 9.7], [-4.16, 6.23, 10.04], [0.0, 8.31, 11.78], [0.0, 6.23, 12.15], [-2.08, 8.31, 12.15], [-2.08, 6.23, 12.52], [0.0, 6.23, 14.27], [-2.08, 6.23, 14.64], [0.0, 8.31, 14.64], [-2.08, 4.16, 15.01], [-2.08, 6.23, 16.77], [-2.08, 8.31, 17.14], [0.0, 6.23, 17.14], [-4.16, 4.16, 17.51], [-2.08, 8.31, 19.27], [0.0, 8.31, 19.64], [-2.08, 6.23, 19.64], [-4.16, 6.23, 20.01], [-4.15, 4.16, 21.76], [-0.03, 6.24, 22.16], [-2.08, 8.3, 22.47], [-2.18, 6.21, 22.61], [0.02, 6.18, 24.31], [-2.03, 6.23, 24.72], [-4.14, 4.18, 25.24], [-2.06, 4.18, 24.82], [-2.08, 10.39, 6.84], [-6.24, 8.31, 7.17], [-4.16, 6.23, 6.91], [-4.16, 8.31, 7.43], [-6.24, 8.31, 9.27], [-4.16, 8.31, 9.65], [-2.08, 10.39, 9.7], [-4.16, 10.39, 10.04], [-4.16, 8.31, 11.78], [-4.16, 6.23, 12.15], [-6.23, 8.31, 12.15], [-6.23, 6.23, 12.52], [-4.16, 6.23, 14.27], [-2.08, 10.39, 14.64], [-4.16, 8.31, 14.64], [-2.08, 8.31, 15.01], [-2.08, 10.39, 16.77], [-6.23, 8.31, 17.14], [-4.16, 6.23, 17.14], [-4.16, 8.31, 17.51], [-6.23, 8.31, 19.27], [-4.16, 8.31, 19.64], [-2.08, 10.39, 19.64], [-4.16, 10.39, 20.01], [-4.15, 8.3, 21.81], [-4.16, 6.22, 22.06], [-6.23, 8.32, 22.43], [-6.14, 6.23, 22.59], [-4.19, 6.3, 25.2], [-2.13, 10.36, 24.69], [-4.16, 8.31, 24.59], [-2.02, 8.3, 24.66], [2.07, 2.08, 6.84], [2.07, 4.16, 7.17], [-4.16, 10.39, 6.91], [4.15, 4.15, 7.43], [2.08, 4.16, 9.27], [4.15, 4.16, 9.65], [-6.24, 10.39, 9.7], [-0.0, 2.08, 10.04], [4.16, 4.16, 11.78], [-4.16, 10.39, 12.15], [2.08, 4.16, 12.15], [2.08, 2.08, 12.52], [-4.16, 10.39, 14.27], [2.08, 2.08, 14.64], [4.16, 4.16, 14.64], [-6.23, 8.31, 15.01], [2.08, 2.08, 16.77], [2.08, 4.16, 17.14], [-4.16, 10.39, 17.14], [0.0, 0.0, 17.51], [2.08, 4.16, 19.27], [4.16, 4.16, 19.64], [2.08, 2.08, 19.64], [0.0, 2.08, 20.01], [-8.31, 8.31, 21.77], [-4.15, 10.4, 22.14], [2.07, 4.16, 22.08], [2.07, 2.13, 22.54], [-4.17, 10.43, 24.27], [-6.23, 10.36, 24.71], [-0.01, 0.0, 24.72], [-6.25, 8.28, 24.7], [2.07, 6.23, 6.84], [-2.08, 4.16, 7.17], [-0.0, 2.08, 6.91], [-0.0, 4.15, 7.43], [-2.08, 4.16, 9.27], [-0.0, 4.16, 9.65], [2.08, 6.23, 9.7], [-0.0, 6.23, 10.04], [0.0, 4.16, 11.78], [0.0, 2.08, 12.15], [-2.08, 4.16, 12.15], [-2.08, 2.08, 12.52], [0.0, 2.08, 14.27], [2.08, 6.23, 14.64], [0.0, 4.16, 14.64], [2.08, 4.16, 15.01], [2.08, 6.23, 16.77], [-2.08, 4.16, 17.14], [0.0, 2.08, 17.14], [0.0, 4.16, 17.51], [-2.08, 4.16, 19.27], [0.0, 4.16, 19.64], [2.08, 6.23, 19.64], [0.0, 6.23, 20.01], [-0.01, 4.16, 21.78], [0.01, 2.07, 22.15], [-2.08, 4.15, 22.3], [2.08, 6.2, 22.53], [-0.01, 2.07, 24.34], [-2.09, 2.11, 24.63], [0.01, 4.14, 24.64], [2.05, 4.13, 25.28], [-2.94, 10.91, 50.82], [-0.89, 6.78, 50.32], [-0.76, 8.89, 49.66], [-2.98, 7.19, 49.71], [-2.9, 9.35, 49.13], [-2.31, 4.39, 48.47], [-0.24, 6.42, 48.42], [-3.7, 5.8, 47.88], [-5.87, 5.93, 47.29], [-3.78, 8.04, 47.29], [0.27, 6.04, 46.43], [-2.07, 6.27, 46.04], [-4.14, 4.19, 46.05], [-2.29, 8.58, 45.6], [-6.55, 6.63, 44.78], [-4.49, 8.7, 44.78], [-2.56, 4.7, 44.3], [-3.92, 6.07, 43.61], [-1.85, 8.15, 43.61], [-5.29, 7.45, 42.92], [-1.29, 5.51, 42.44], [-3.36, 3.45, 42.44], [-1.41, 7.71, 41.61], [-3.72, 7.94, 41.18], [-5.79, 5.87, 41.18], [-1.87, 4.02, 40.74], [-1.99, 6.22, 39.92], [-4.08, 4.13, 39.92], [-4.22, 6.36, 39.44], [-5.59, 7.74, 38.75], [-3.52, 9.82, 38.75], [-0.72, 7.04, 38.06], [-2.96, 7.18, 37.58], [-5.03, 5.11, 37.58], [-3.08, 9.38, 36.75], [-3.31, 3.38, 36.32], [-1.23, 5.46, 36.32], [-3.54, 5.69, 35.88], [-3.66, 7.89, 35.05], [-5.74, 5.8, 35.05], [0.34, 5.95, 34.57], [-1.02, 7.33, 33.89], [-3.11, 5.25, 33.88], [-2.39, 8.7, 33.2], [-2.55, 2.61, 32.71], [-0.46, 4.7, 32.71], [-2.65, 4.81, 31.88], [-4.94, 5.05, 31.44], [-2.87, 7.12, 31.43], [-5.21, 7.36, 31.04], [-3.2, 3.3, 30.15], [-1.18, 5.38, 30.1], [-1.2, 7.59, 29.53], [-2.59, 9.02, 29.1], [-4.74, 7.05, 29.02], [-2.03, 4.09, 28.28], [-4.19, 4.59, 27.81], [-1.92, 6.25, 27.51], [-4.07, 6.78, 27.08], [-2.35, 2.31, 26.96], [-0.86, 4.68, 50.82], [-7.13, 8.85, 50.32], [1.32, 2.65, 49.66], [-0.91, 0.95, 49.71], [-0.82, 3.12, 49.13], [-4.39, 10.63, 48.47], [-6.47, 8.5, 48.42], [2.53, 3.72, 47.88], [0.37, 3.86, 47.29], [-1.7, 1.8, 47.29], [-5.96, 8.12, 46.43], [0.01, 0.04, 46.04], [2.09, 2.12, 46.05], [-0.21, 2.35, 45.6], [-0.32, 4.56, 44.78], [-2.41, 2.46, 44.78], [-4.63, 10.93, 44.3], [2.31, 3.99, 43.61], [0.23, 1.92, 43.61], [0.94, 5.37, 42.92], [-7.53, 7.59, 42.44], [-5.44, 9.68, 42.44], [0.67, 1.47, 41.61], [-1.64, 1.71, 41.18], [0.44, 3.79, 41.18], [-3.95, 10.26, 40.74], [-8.22, 8.3, 39.92], [-6.15, 10.37, 39.92], [2.01, 4.28, 39.44], [0.64, 5.66, 38.75], [-1.44, 3.58, 38.75], [-6.96, 9.11, 38.06], [-0.88, 0.94, 37.58], [1.21, 3.04, 37.58], [-1.0, 3.14, 36.75], [-5.39, 9.61, 36.32], [-7.46, 7.54, 36.32], [2.69, 3.61, 35.88], [-1.58, 1.66, 35.05], [0.49, 3.72, 35.05], [-5.89, 8.03, 34.57], [1.05, 1.09, 33.89], [3.13, 3.17, 33.88], [-0.31, 2.47, 33.2], [-4.63, 8.85, 32.71], [-6.7, 6.78, 32.71], [-4.74, 11.06, 31.9], [1.26, 2.95, 31.47], [-0.81, 0.9, 31.44], [1.02, 5.27, 31.05], [-5.33, 9.58, 30.23], [-7.4, 7.47, 30.22], [0.8, 1.36, 29.59], [-0.56, 2.78, 28.95], [1.54, 4.74, 29.12], [-4.09, 10.33, 28.53], [2.07, 2.19, 27.73], [-8.2, 8.26, 27.79], [2.13, 4.31, 27.19], [-3.92, 9.03, 26.78]], "largest_force_eV_per_A": 0.042}, "notes_on_the_results": {"warnings": ["Na₃AgO₂'s bare levels, and so the dipole, are those of its partly filled plane, and may be far from a real surface's. So may the line-up, where the crystals hardly bond."]}, "run_times": ["structure search with the learned potential PET-MAD and D3 (248 atoms): 319 s on 16 vCPUs (AMD EPYC).", "r²SCAN+rVV10 potentials and edges of a bulk crystal in our DFT code, 2 runs (8 to 12 atoms): 4 to 8 s each on 16 vCPUs (AMD EPYC).", "HSE06 band edges of a bulk crystal in our DFT code, 2 runs (8 to 12 atoms): 4 to 28 s each on 16 vCPUs (AMD EPYC, Intel Xeon).", "r²SCAN+rVV10 relaxation of a slab in our DFT code, 3 runs (120 to 248 atoms): 50 to 1,218 s each on 16 vCPUs (AMD EPYC, Intel Xeon).", "r²SCAN+rVV10 single point of a slab in our DFT code, 3 runs (120 to 248 atoms): 50 to 513 s each on 16 vCPUs (Intel Xeon)."]}